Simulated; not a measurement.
{"material": "amorphous Ge₁₄As₁₀S₄₆.₄Te₂₉.₆", "family": "chalcogenide glasses", "design": {"Ge": 14, "As": 10, "Sb": 0, "Si": 0, "Ga": 0, "chalcogens": {"S": 61, "Te": 39}}, "nominal_atomic_percent": {"Ge": 14, "As": 10, "S": 46.36, "Te": 29.64}, "method": "One small cell of this glass, which a learned potential quenched from the melt. r²SCAN-D3 in the DFT code relaxed the atoms without spin, in a cell whose volume the potential had set, and HSE06 was run on the result. A gap lies between a cell's highest filled and lowest empty levels at Γ. The gap without tail states leaves about four orbitals per hundred atoms out of each band. The formation energy is from the elements' crystals, with no correction. The quench is many orders of magnitude faster than any real melt's, and the glass has no hydrogen or pores, so a deposited film may be denser or lighter. This composition may crystallise or unmix when it is really melted. In tests r²SCAN-D3 lowered the potential's resting cells by 20 to 75 meV/atom, so the potential's structures are approximate.", "check_against_measurements": "None of these values has been checked against measurements.", "atoms_in_the_cell": {"As": 8, "Ge": 11, "S": 37, "Te": 23}, "shows_crystalline_order": false, "formation_energy_ev_per_atom": -0.082, "r2scan_gap_ev": 0.816, "r2scan_gap_without_tail_states_ev": 1.523, "hse06_gap_ev": 1.26, "hse06_gap_without_tail_states_ev": 2.016, "relaxation": {"converged": true, "steps": 11, "energy_change_ev": -2.423, "largest_force_left_ev_per_angstrom": 0.06}, "structure_from_the_learned_potential": {"cubic_cell_side_angstrom": 13.439, "positions_angstrom": {"As": [[13.075, 6.336, 0.974], [10.574, 7.748, 9.792], [9.644, 0.081, 4.418], [11.958, 10.967, 3.839], [9.681, 1.562, 0.246], [1.576, 1.547, 3.364], [4.05, 10.25, 4.215], [6.458, 11.757, 12.13]], "Ge": [[2.161, 8.321, 13.233], [10.078, 12.57, 11.855], [5.229, 9.003, 0.794], [5.264, 2.498, 8.229], [10.514, 2.874, 7.523], [0.957, 10.598, 6.13], [5.991, 1.836, 11.507], [4.183, 10.774, 7.152], [1.236, 5.076, 4.509], [2.708, 2.393, 5.983], [13.27, 7.662, 4.888]], "S": [[2.158, 11.476, 7.81], [5.614, 10.715, 8.843], [0.017, 8.532, 0.402], [12.623, 5.536, 5.264], [3.75, 1.776, 11.627], [11.222, 6.02, 13.17], [0.674, 1.622, 5.441], [12.761, 3.119, 8.001], [0.679, 5.863, 9.043], [4.961, 11.959, 5.425], [7.696, 0.489, 3.335], [6.243, 3.099, 6.321], [11.549, 8.703, 3.949], [2.399, 8.426, 11.025], [8.375, 11.435, 10.942], [0.965, 5.176, 12.965], [10.003, 12.763, 0.647], [0.457, 8.534, 6.828], [1.843, 10.882, 4.095], [12.423, 11.632, 5.969], [9.69, 11.306, 3.926], [12.894, 4.33, 9.653], [3.4, 1.338, 7.811], [10.061, 1.337, 11.45], [10.621, 9.716, 8.719], [2.674, 4.619, 6.174], [3.231, 10.017, 0.786], [10.311, 6.357, 8.071], [6.678, 0.362, 13.055], [1.256, 3.724, 2.733], [10.001, 3.284, 5.476], [1.674, 7.157, 3.714], [6.666, 1.236, 9.464], [3.728, 1.778, 4.097], [4.001, 8.86, 6.009], [10.198, 0.697, 8.095], [4.823, 4.457, 9.236]], "Te": [[0.291, 12.115, 13.275], [11.983, 2.43, 1.27], [7.016, 4.035, 12.427], [8.355, 13.411, 6.755], [8.585, 5.809, 4.82], [8.895, 9.586, 6.915], [5.542, 8.016, 11.808], [5.373, 7.063, 2.531], [6.733, 5.436, 6.896], [12.225, 11.317, 11.09], [0.408, 1.417, 12.919], [7.396, 8.305, 4.207], [0.039, 7.814, 10.324], [8.009, 2.906, 2.994], [6.808, 8.602, 8.41], [9.765, 5.616, 1.719], [5.798, 3.495, 1.418], [3.104, 5.982, 0.51], [8.823, 8.28, 1.286], [9.237, 4.464, 9.212], [3.077, 3.937, 10.821], [7.015, 10.865, 1.194], [8.233, 7.575, 12.049]]}}, "structure_relaxed_by_dft": {"cubic_cell_side_angstrom": 13.439, "positions_angstrom": {"As": [[13.097, 6.244, 0.943], [10.439, 7.971, 9.85], [9.582, 13.37, 4.488], [11.889, 10.835, 3.791], [9.489, 1.544, 0.335], [1.728, 1.575, 3.457], [3.968, 10.295, 4.114], [6.353, 11.818, 12.133]], "Ge": [[2.266, 8.259, 13.18], [9.955, 12.654, 11.812], [5.395, 8.997, 0.715], [5.522, 2.783, 8.282], [10.557, 2.948, 7.916], [0.896, 10.689, 6.068], [5.778, 2.006, 11.601], [4.083, 10.74, 7.059], [1.389, 5.103, 4.495], [2.967, 2.467, 6.024], [13.329, 7.627, 4.921]], "S": [[2.097, 11.563, 7.721], [5.385, 10.488, 8.824], [0.183, 8.476, 0.463], [12.798, 5.509, 5.374], [3.551, 2.04, 11.53], [11.425, 5.781, 12.932], [0.934, 1.666, 5.586], [12.781, 2.903, 8.557], [0.299, 5.937, 8.995], [4.898, 11.959, 5.389], [7.657, 0.224, 3.355], [6.518, 3.01, 6.312], [11.552, 8.544, 3.942], [2.358, 8.367, 10.933], [8.203, 11.662, 10.832], [1.107, 5.167, 13.024], [9.766, 12.714, 0.583], [0.454, 8.621, 6.805], [1.716, 10.895, 4.009], [12.321, 11.638, 5.889], [9.644, 11.145, 3.95], [12.978, 4.233, 10.058], [3.737, 1.507, 7.849], [10.056, 1.449, 11.569], [10.307, 9.785, 8.649], [2.921, 4.714, 6.095], [3.385, 10.007, 0.542], [9.899, 6.451, 8.296], [6.35, 0.433, 13.09], [1.362, 3.728, 2.757], [10.146, 3.268, 5.735], [1.687, 7.163, 3.654], [6.732, 1.487, 9.643], [3.898, 1.763, 4.129], [3.898, 8.866, 5.865], [10.335, 0.705, 8.143], [5.039, 4.698, 9.338]], "Te": [[0.141, 12.24, 13.245], [11.745, 2.287, 1.59], [6.915, 4.07, 12.646], [8.455, 13.378, 6.878], [9.206, 5.44, 4.997], [8.631, 9.393, 6.759], [5.693, 8.194, 11.652], [5.259, 7.345, 2.76], [6.537, 5.403, 5.931], [12.159, 11.559, 10.983], [0.237, 1.544, 13.219], [7.673, 8.144, 3.907], [0.015, 7.794, 10.451], [7.956, 2.694, 3.245], [6.56, 8.434, 8.161], [9.889, 5.369, 1.323], [5.884, 3.466, 1.684], [3.222, 5.945, 0.472], [8.831, 7.979, 1.083], [9.2, 4.486, 9.56], [2.916, 4.083, 10.28], [7.082, 10.901, 1.1], [8.371, 7.458, 11.672]]}}, "run_times": ["a learned potential's quench at 0.5 K/ps in LAMMPS, 4 melts to a run, 4 runs (399 to 401 atoms): 5,087 to 6,364 s each on 4 vCPUs (AMD EPYC).", "a learned potential's quench of 6 small cells in LAMMPS (80 atoms): 367 s on 4 vCPUs (AMD EPYC).", "r²SCAN-D3 relaxation, 6 runs (78 to 82 atoms): 122 to 375 s each on 16 vCPUs (AMD EPYC).", "r²SCAN-D3 single point, 6 runs (78 to 82 atoms): 7 to 15 s each on 16 vCPUs (AMD EPYC, Intel Xeon).", "HSE06 single point, 6 runs (78 to 82 atoms): 32 to 45 s each on 16 vCPUs (AMD EPYC, Intel Xeon)."]}